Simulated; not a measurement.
{"formula": "LaRuSn2", "space_group": "P2_1/m", "property": "plasma frequency and Fermi velocity", "method": {"name": "r²SCAN", "program": "The DFT code and BoltzTraP2 26.3.1", "known_error": "In our tests on 28 metals, its plasma frequencies missed the measured ones by 13% in the median and were mostly too high, most of all in the magnets Fe and FeSn, at 1.7 and 2.6 times the measured."}, "notes": ["BoltzTraP2 interpolated the bands from 781 irreducible k-points. The sums over the Fermi surface are at 300 K, without spin–orbit coupling. The plasma frequency is Drude's, unscreened. All electrons are taken to have one mean free path λ, which isn't calculated. Correlations that make electrons heavier are left out."], "values": {"plasma_frequency_eV": 3.04, "rms_fermi_velocity_1e5_m_per_s": 5.19, "resistivity_times_mean_free_path_1e-16_ohm_m2": 28.4, "lowest_plasma_frequency_eV": 2.35, "highest_plasma_frequency_eV": 3.41, "resistivity_times_mean_free_path_along_best_axis_1e-16_ohm_m2": 22.8, "resistivity_times_mean_free_path_along_worst_axis_1e-16_ohm_m2": 43.1}, "structure": {"cell": {"a": 4.877, "b": 4.731, "c": 9.063, "beta": 105.43}, "sites": [["La", "2e", 0.0669, 0.25, 0.216], ["Ru", "2e", 0.2232, 0.25, 0.6103], ["Sn", "2e", 0.4898, 0.25, 0.8987], ["Sn", "2e", 0.6826, 0.25, 0.4975]], "relaxed_in": "r²SCAN", "starting_structure": "a guess, made by putting other elements into another crystal's structure, and relaxing or resizing it with learned potentials"}, "ground_state": {"method": "r²SCAN", "program": "dft", "energy_above_hull_meV_per_atom": 23, "magnetic_order": "none"}, "notes_on_the_results": {"notes": ["The plasma frequency is 3.41 eV along b, 3.25 at 8° from a and 2.35 at 8° from the normal to the ab plane, with a root mean square of 3.04. On their own k-mesh, these sums have 0.33 states per eV and atom at the Fermi level.", "The resistivity times λ is 22.8 × 10⁻¹⁶ Ω m² along b, 25.9 at 3° from a and 43.1 at 3° from the normal to the ab plane, with a harmonic mean of 28.4."]}, "run_times": {"this_property": ["r²SCAN single point with band energies, 5 runs (8 atoms, 240 k-points): from 9 s (bands at 117 k-points) to 31 s (bands at 781 k-points) on 16 vCPUs (Intel Xeon), summing to 1.8 min.", "BoltzTraP2, band interpolation and Boltzmann transport, 3 runs (8 atoms, 5 bands): from 2 s (117 irreducible k-points) to 5 s (781 irreducible k-points) on 4 vCPUs (AMD EPYC), summing to 10 s.", "Together these used 30 vCPU-minutes."]}}